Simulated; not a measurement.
{"formula": "Ac(NO3)(OH)2", "space_group": "P2_1", "property": "orbital make-up of the electronic states", "method": {"name": "r²SCAN+rVV10, with Löwdin's projections of the states", "program": "our DFT code", "known_error": "In our tests on 61 crystals, our DFT code and VASP agreed within 0.05 eV on a centre and 1 point on a share nine times in ten, but another choice of orbitals often changes a share by 10 to 60% of itself, and typically moves a centre by 0.1 eV, or by 0.3 for an early metal's d and 0.7 for a metal's p."}, "notes": ["Our DFT code projects the states on free atoms' orbitals, made orthogonal by Löwdin's method, and our own script averages over energy, so counts and shares are approximate.", "A shell's centre is the mean energy of the middle 80% of its filled states, over all its element's atoms, and its marks are the means around their 10% and 90% points. Its count includes its share of the bonds, so a formally empty shell has one too.", "What a shell has below the lowest energy that is counted, as in the 2s bands of N, O and F, is left out, so its count can be short.", "Energies are from the valence-band top, and states are counted down to −12 eV. A shell may have gaps between its marks, so its centre is a mean and needn't be a level. Weight in a distant band can pull a mark far out, and the centre too.", "The shares of the highest filled and the lowest empty state are means over any states that are degenerate with them. Those within 0.3 eV can differ, since a flatter band nearby can outweigh that state.", "The rest of the states lies in shells that aren't named, such as most elements' outer s, or in no orbital, as between the atoms. Most metals' empty p shells aren't projected on, so their neighbours' counts and shares take in part of that weight.", "The d shell of Ac is wide enough to take in part of the neighbours' states, so its weight in the filled states can be too high.", "The f shell of Ac is empty in the free atom, so its count is mixed in from other states, and its weight in the filled states depends much on the projection.", "The values leave out spin–orbit coupling.", "The remaining notes are on the crystal's structure and ground state.", "The gap in r²SCAN+rVV10 is typically 20 to 30% too narrow, by our tests."], "structure": {"cell": {"a": 6.366, "b": 4.165, "c": 7.88, "beta": 104.79}, "sites": [["Ac", "2a", 0.2094, 0, 0.3836], ["N", "2a", 0.2698, 0.411, 0.0426], ["H", "2a", 0.149, -0.002, 0.7658], ["H", "2a", 0.3488, 0.4828, 0.6819], ["O", "2a", 0.0493, 0.9997, 0.6502], ["O", "2a", 0.1586, 0.1585, 0.0304], ["O", "2a", 0.2936, 0.5502, 0.9109], ["O", "2a", 0.3562, 0.5186, 0.1947], ["O", "2a", 0.3803, 0.4956, 0.5683]], "relaxed_in": "r²SCAN+rVV10", "starting_structure": "a guess, made by putting other elements into another crystal's structure, and relaxing or resizing it with learned potentials"}, "values": {"filled_shells": {"Ac 6d": {"electrons_per_atom": 1.0, "centre_eV": -2.6, "lower_mark_eV": -7.4, "upper_mark_eV": -0.8}, "Ac 5f": {"electrons_per_atom": 0.4, "centre_eV": -2.31, "lower_mark_eV": -7.7, "upper_mark_eV": -0.4}, "N 2p": {"electrons_per_atom": 1.8, "centre_eV": -7.81, "lower_mark_eV": -8.3, "upper_mark_eV": -7.3}, "H 1s": {"electrons_per_atom": 0.3, "centre_eV": -4.7, "lower_mark_eV": -8.0, "upper_mark_eV": -4.1}, "O 2p": {"electrons_per_atom": 4.6, "centre_eV": -2.55, "lower_mark_eV": -7.9, "upper_mark_eV": -0.4}}, "shares_within_0.3_eV_of_the_valence_band_top_percent": {"O 2p": 94, "Ac 5f": 2, "Ac 6d": 1, "the rest": 3}, "shares_within_0.3_eV_of_the_conduction_band_bottom_percent": {"O 2p": 54, "N 2p": 39, "Ac 6d": 3, "Ac 5f": 1, "H 1s": 1, "the rest": 3}, "shares_of_the_highest_filled_state_percent": {"O 2p": 92, "Ac 5f": 2, "Ac 6d": 1, "the rest": 5}, "shares_of_the_lowest_empty_state_percent": {"O 2p": 52, "N 2p": 39, "Ac 6d": 4, "Ac 5f": 1, "H 1s": 1, "the rest": 3}}, "ground_state": {"method": "r²SCAN+rVV10", "program": "our DFT code", "energy_above_hull_meV_per_atom": 0, "magnetic_order": "none"}, "run_times": {"this_property": ["Our DFT code, r²SCAN+rVV10 single point with density of states (18 atoms, 96 k-points, 936-point k-mesh for the density of states): 43 s on 16 vCPUs (AMD EPYC)."]}}